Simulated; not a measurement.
{"material": "amorphous Si₅₄La₄₆ oxynitride with 40% N", "family": "silicate, aluminate and oxynitride glasses", "design": {"Al": 0, "Mg": 0, "Sr": 0, "La": 46, "Y": 0, "Sc": 0, "Ta": 0, "Ti": 0, "nitrogen": 40}, "nominal_atomic_percent": {"Si": 21.82, "La": 18.59, "O": 35.76, "N": 23.84}, "method": "One small cell of this glass, which a learned potential quenched from the melt. r²SCAN in the DFT code relaxed the atoms without spin, in a cell whose volume the potential had set, and HSE06 was run on the result. A gap lies between a cell's highest filled and lowest empty levels at Γ, so tail and defect states count. The formation energy is from the elements' crystals and O₂ and N₂ molecules, with no correction. The quench is many orders of magnitude faster than any real melt's, and the glass has no hydrogen or pores, so a deposited film may be denser or lighter. This composition may crystallise, unmix or lose nitrogen when it is really melted.", "check_against_measurements": "None of these values has been checked against measurements.", "atoms_in_the_cell": {"La": 15, "N": 19, "O": 28, "Si": 17}, "shows_crystalline_order": false, "formation_energy_ev_per_atom": -2.498, "r2scan_gap_ev": 3.052, "hse06_gap_ev": 3.953, "relaxation": {"converged": true, "steps": 7, "energy_change_ev": -0.161, "largest_force_left_ev_per_angstrom": 0.051}, "structure_from_the_learned_potential": {"cubic_cell_side_angstrom": 10.432, "positions_angstrom": {"La": [[8.699, 9.62, 10.058], [7.595, 4.225, 4.797], [0.743, 0.887, 6.208], [2.863, 7.816, 4.987], [4.17, 1.455, 4.277], [6.812, 2.576, 1.408], [5.731, 7.443, 8.042], [9.687, 4.99, 10.197], [0.728, 4.189, 3.644], [3.115, 5.523, 0.945], [9.463, 7.22, 2.337], [1.029, 1.664, 10.297], [5.036, 9.076, 1.707], [1.449, 4.873, 7.152], [9.338, 7.396, 5.921]], "N": [[2.954, 0.161, 0.654], [4.815, 1.56, 2.178], [5.149, 1.53, 9.912], [4.104, 6.464, 3.332], [9.057, 0.688, 7.419], [6.809, 7.565, 3.49], [7.353, 5.768, 9.158], [5.874, 4.654, 3.257], [7.646, 9.395, 5.458], [1.605, 8.857, 9.47], [4.737, 3.159, 7.743], [5.38, 4.239, 10.409], [9.75, 7.424, 10.267], [0.585, 9.528, 1.64], [5.769, 6.713, 1.056], [3.056, 2.899, 10.382], [6.282, 0.585, 7.606], [7.568, 3.099, 7.733], [6.275, 5.303, 6.697]], "O": [[4.058, 4.326, 5.375], [7.811, 4.855, 1.152], [0.402, 7.225, 7.628], [2.2, 10.211, 4.015], [6.256, 9.531, 10.02], [8.933, 5.258, 6.966], [9.296, 5.7, 4.112], [2.244, 9.285, 6.756], [1.985, 0.841, 8.28], [8.717, 1.76, 9.905], [0.333, 8.407, 4.101], [1.481, 5.951, 9.513], [10.309, 3.037, 8.407], [0.07, 2.31, 1.908], [7.824, 8.752, 7.957], [5.221, 9.736, 3.986], [8.346, 0.508, 1.787], [1.259, 2.937, 5.609], [5.251, 8.02, 5.874], [4.147, 9.61, 8.588], [6.064, 2.317, 5.524], [8.451, 2.571, 3.403], [10.16, 0.541, 3.818], [3.074, 3.984, 3.019], [3.753, 5.77, 7.561], [1.489, 5.958, 5.227], [0.553, 5.462, 1.71], [2.921, 7.977, 1.268]], "Si": [[4.553, 3.12, 9.479], [4.724, 4.669, 6.856], [2.001, 9.21, 0.724], [6.544, 5.441, 0.199], [5.451, 0.131, 9.032], [6.15, 2.257, 7.141], [6.287, 8.671, 4.73], [0.675, 7.41, 9.228], [4.243, 4.82, 3.802], [0.789, 9.779, 3.298], [7.702, 10.105, 6.98], [9.348, 1.419, 2.677], [5.799, 6.364, 2.788], [7.54, 4.862, 7.748], [8.893, 2.146, 8.32], [2.509, 9.728, 8.287], [3.899, 1.529, 0.765]]}}, "structure_relaxed_by_dft": {"cubic_cell_side_angstrom": 10.432, "positions_angstrom": {"La": [[8.704, 9.633, 10.012], [7.584, 4.178, 4.775], [0.734, 0.857, 6.202], [2.88, 7.782, 5.062], [4.14, 1.451, 4.284], [6.857, 2.533, 1.355], [5.695, 7.423, 8.094], [9.676, 5.034, 10.117], [0.698, 4.161, 3.599], [3.158, 5.536, 0.949], [9.503, 7.228, 2.3], [1.022, 1.684, 10.261], [5.039, 9.086, 1.765], [1.429, 4.817, 7.138], [9.315, 7.371, 5.883]], "N": [[2.895, 0.205, 0.727], [4.838, 1.531, 2.177], [5.116, 1.557, 9.924], [4.106, 6.5, 3.346], [9.047, 0.642, 7.482], [6.786, 7.612, 3.497], [7.349, 5.774, 9.146], [5.867, 4.666, 3.24], [7.66, 9.415, 5.459], [1.563, 8.934, 9.464], [4.73, 3.185, 7.74], [5.351, 4.268, 10.404], [9.755, 7.446, 10.228], [0.597, 9.413, 1.681], [5.812, 6.714, 1.069], [3.038, 2.939, 10.404], [6.273, 0.583, 7.63], [7.556, 3.095, 7.727], [6.282, 5.315, 6.662]], "O": [[4.04, 4.327, 5.359], [7.827, 4.807, 1.099], [0.408, 7.286, 7.592], [2.216, 10.203, 4.019], [6.257, 9.574, 10.071], [8.952, 5.242, 7.001], [9.272, 5.695, 4.091], [2.289, 9.301, 6.778], [2.045, 0.899, 8.246], [8.689, 1.801, 9.919], [0.364, 8.383, 4.158], [1.505, 6.007, 9.482], [10.296, 3.012, 8.363], [0.127, 2.22, 1.927], [7.771, 8.732, 7.962], [5.163, 9.721, 4.055], [8.368, 0.485, 1.776], [1.24, 2.901, 5.587], [5.286, 8.019, 5.93], [4.151, 9.613, 8.642], [6.042, 2.302, 5.537], [8.511, 2.55, 3.392], [10.158, 0.475, 3.834], [3.075, 3.994, 3.01], [3.743, 5.787, 7.515], [1.463, 5.904, 5.243], [0.559, 5.473, 1.686], [2.987, 7.99, 1.159]], "Si": [[4.529, 3.138, 9.476], [4.726, 4.685, 6.823], [1.997, 9.21, 0.726], [6.554, 5.44, 0.197], [5.448, 0.152, 9.066], [6.126, 2.248, 7.153], [6.289, 8.694, 4.765], [0.686, 7.449, 9.193], [4.232, 4.844, 3.791], [0.812, 9.737, 3.325], [7.682, 10.093, 6.992], [9.378, 1.367, 2.685], [5.808, 6.388, 2.802], [7.529, 4.864, 7.732], [8.873, 2.137, 8.324], [2.532, 9.783, 8.294], [3.877, 1.545, 0.787]]}}, "run_times": ["a learned potential's quench at 7 K/ps in LAMMPS, 4 melts to a run, 4 runs (401 atoms): 3,680 to 4,101 s each on 4 vCPUs (AMD EPYC).", "a learned potential's quench of 6 small cells in LAMMPS (79 atoms): 291 s on 4 vCPUs (AMD EPYC).", "r²SCAN relaxation, 6 runs (77 to 79 atoms): 33 to 57 s each on 16 vCPUs (AMD EPYC, Intel Xeon).", "r²SCAN single point, 6 runs (77 to 79 atoms): 7 to 13 s each on 16 vCPUs (AMD EPYC).", "HSE06 single point, 6 runs (77 to 79 atoms): 20 to 41 s each on 16 vCPUs (AMD EPYC)."]}